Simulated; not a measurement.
{"series": "Diffusion of Au along the Σ5 (210)[001] symmetric tilt boundary of metals", "what_changes": "the host", "about": "These values are gathered from the members' own records, and the series may have further members that aren't given here. A pair of members is compared in the methods that have both. The methods disagree on it if two put it in opposite orders, each by more than any stated margin, and it's otherwise too close to tell if one is within that margin. Signs are counted likewise. A percentage is null where the mean size is within the margin. Agreement between methods doesn't show that they're right.", "quantities": [{"quantity": "activation energy in the easiest direction, in eV", "methods_and_checks": [{"for": ["Ni (fcc)"], "about": "Each activation energy counts from the lowest state in its own cell, so a boundary that binds the mover can have a higher one than the crystal and still carry more. H, B, C, N and O were made to travel only as interstitials. This sort missed its lab check, of activation energies in metals. Differences between guests in one metal were off by 0.41 eV, or 148% of their measured size. Differences between metals' self-diffusion were off by 0.50 eV, or 54% of their measured size. Most guests' measurements are of the triple product, which includes segregation, and were compared with the route's top over the guest in the perfect crystal. The median of three of our higher-energy boundaries stood for a polycrystal. Each was taken in its easiest direction, though a real polycrystal needs the harder ones too."}, {"for": ["Cu (fcc)", "Mo (bcc)", "Rh (fcc)", "Ir (fcc)"], "about": "r²SCAN forms and saddles in the DFT code, from a learned potential's search, with the other methods as single points on those structures, scaled to their own lattices. They're at 0 K, with one defect in a small periodic cell. Each activation energy counts from the lowest state in its own cell, so a boundary that binds the mover can have a higher one than the crystal and still carry more. H, B, C, N and O were made to travel only as interstitials. This sort missed its lab check, of activation energies in metals. Differences between guests in one metal were off by 0.41 eV, or 148% of their measured size. Differences between metals' self-diffusion were off by 0.50 eV, or 54% of their measured size. Most guests' measurements are of the triple product, which includes segregation, and were compared with the route's top over the guest in the perfect crystal. The median of three of our higher-energy boundaries stood for a polycrystal. Each was taken in its easiest direction, though a real polycrystal needs the harder ones too."}], "members": [{"member": "Ni (fcc)"}, {"member": "Cu (fcc)", "r²SCAN": 1.3, "PBEsol": 1.34, "RPBE": 1.06}, {"member": "Mo (bcc)", "note": "For Au in place of Mo, with one Mo vacancy, at the boundary: in this narrow cell it can travel through its periodic image, by a closed row of displaced atoms or by leaving a part of itself behind, which is no lone defect's route. Such forms, and the hops whose proposed paths do so, were set aside. For Au as an interstitial, or on a site beside an interstitial Mo atom, at the boundary: in this narrow cell it can travel through its periodic image, by a closed row of displaced atoms or by leaving a part of itself behind, which is no lone defect's route. Such forms, and the hops whose proposed paths do so, were set aside. ", "r²SCAN": 2.6, "PBEsol": 2.65, "RPBE": 2.47}, {"member": "Rh (fcc)", "r²SCAN": 2.58, "PBEsol": 2.73, "RPBE": 2.34}, {"member": "Ir (fcc)", "r²SCAN": 3.15, "PBEsol": 3.46, "RPBE": 2.92}]}, {"quantity": "segregation energy of the lowest state, in eV (negative where it's bound)", "methods_and_checks": [{"for": ["Ni (fcc)"], "about": "Each activation energy counts from the lowest state in its own cell, so a boundary that binds the mover can have a higher one than the crystal and still carry more. H, B, C, N and O were made to travel only as interstitials. This sort missed its lab check, of activation energies in metals. Differences between guests in one metal were off by 0.41 eV, or 148% of their measured size. Differences between metals' self-diffusion were off by 0.50 eV, or 54% of their measured size. Most guests' measurements are of the triple product, which includes segregation, and were compared with the route's top over the guest in the perfect crystal. The median of three of our higher-energy boundaries stood for a polycrystal. Each was taken in its easiest direction, though a real polycrystal needs the harder ones too."}, {"for": ["Cu (fcc)", "Mo (bcc)", "Rh (fcc)", "Ir (fcc)"], "about": "r²SCAN forms and saddles in the DFT code, from a learned potential's search, with the other methods as single points on those structures, scaled to their own lattices. They're at 0 K, with one defect in a small periodic cell. Each activation energy counts from the lowest state in its own cell, so a boundary that binds the mover can have a higher one than the crystal and still carry more. H, B, C, N and O were made to travel only as interstitials. This sort missed its lab check, of activation energies in metals. Differences between guests in one metal were off by 0.41 eV, or 148% of their measured size. Differences between metals' self-diffusion were off by 0.50 eV, or 54% of their measured size. Most guests' measurements are of the triple product, which includes segregation, and were compared with the route's top over the guest in the perfect crystal. The median of three of our higher-energy boundaries stood for a polycrystal. Each was taken in its easiest direction, though a real polycrystal needs the harder ones too."}], "members": [{"member": "Ni (fcc)"}, {"member": "Cu (fcc)", "r²SCAN": -0.61, "PBEsol": -0.58, "RPBE": -0.47}, {"member": "Mo (bcc)", "note": "For Au in place of Mo, with one Mo vacancy, at the boundary: in this narrow cell it can travel through its periodic image, by a closed row of displaced atoms or by leaving a part of itself behind, which is no lone defect's route. Such forms, and the hops whose proposed paths do so, were set aside. For Au as an interstitial, or on a site beside an interstitial Mo atom, at the boundary: in this narrow cell it can travel through its periodic image, by a closed row of displaced atoms or by leaving a part of itself behind, which is no lone defect's route. Such forms, and the hops whose proposed paths do so, were set aside. ", "r²SCAN": -1.36, "PBEsol": -1.28, "RPBE": -1.29}, {"member": "Rh (fcc)", "r²SCAN": -0.78, "PBEsol": -0.76, "RPBE": -0.72}, {"member": "Ir (fcc)", "r²SCAN": -1.06, "PBEsol": -1.02, "RPBE": -1.02}]}, {"quantity": "activation energy in the easiest direction less the perfect crystal's, in eV", "methods_and_checks": [{"for": ["Ni (fcc)"], "about": "Each activation energy counts from the lowest state in its own cell, so a boundary that binds the mover can have a higher one than the crystal and still carry more. H, B, C, N and O were made to travel only as interstitials. This sort missed its lab check, of activation energies in metals. Differences between guests in one metal were off by 0.41 eV, or 148% of their measured size. Differences between metals' self-diffusion were off by 0.50 eV, or 54% of their measured size. Most guests' measurements are of the triple product, which includes segregation, and were compared with the route's top over the guest in the perfect crystal. The median of three of our higher-energy boundaries stood for a polycrystal. Each was taken in its easiest direction, though a real polycrystal needs the harder ones too."}, {"for": ["Cu (fcc)", "Mo (bcc)", "Rh (fcc)", "Ir (fcc)"], "about": "r²SCAN forms and saddles in the DFT code, from a learned potential's search, with the other methods as single points on those structures, scaled to their own lattices. They're at 0 K, with one defect in a small periodic cell. Each activation energy counts from the lowest state in its own cell, so a boundary that binds the mover can have a higher one than the crystal and still carry more. H, B, C, N and O were made to travel only as interstitials. This sort missed its lab check, of activation energies in metals. Differences between guests in one metal were off by 0.41 eV, or 148% of their measured size. Differences between metals' self-diffusion were off by 0.50 eV, or 54% of their measured size. Most guests' measurements are of the triple product, which includes segregation, and were compared with the route's top over the guest in the perfect crystal. The median of three of our higher-energy boundaries stood for a polycrystal. Each was taken in its easiest direction, though a real polycrystal needs the harder ones too."}], "members": [{"member": "Ni (fcc)"}, {"member": "Cu (fcc)", "r²SCAN": -0.5, "PBEsol": -0.59, "RPBE": -0.51}, {"member": "Mo (bcc)", "note": "For Au in place of Mo, with one Mo vacancy, at the boundary: in this narrow cell it can travel through its periodic image, by a closed row of displaced atoms or by leaving a part of itself behind, which is no lone defect's route. Such forms, and the hops whose proposed paths do so, were set aside. For Au as an interstitial, or on a site beside an interstitial Mo atom, at the boundary: in this narrow cell it can travel through its periodic image, by a closed row of displaced atoms or by leaving a part of itself behind, which is no lone defect's route. Such forms, and the hops whose proposed paths do so, were set aside. ", "r²SCAN": -1.22, "PBEsol": -1.0, "RPBE": -0.93}, {"member": "Rh (fcc)", "r²SCAN": -0.86, "PBEsol": -1.07, "RPBE": -0.85}, {"member": "Ir (fcc)", "r²SCAN": -0.81, "PBEsol": -0.88, "RPBE": -0.81}]}, {"quantity": "activation energy of that mover's dilute flux in the easiest direction less the perfect crystal's, in eV (with the segregation energy counted)", "methods_and_checks": [{"for": ["Ni (fcc)"], "about": "Each activation energy counts from the lowest state in its own cell, so a boundary that binds the mover can have a higher one than the crystal and still carry more. H, B, C, N and O were made to travel only as interstitials. This sort missed its lab check, of activation energies in metals. Differences between guests in one metal were off by 0.41 eV, or 148% of their measured size. Differences between metals' self-diffusion were off by 0.50 eV, or 54% of their measured size. Most guests' measurements are of the triple product, which includes segregation, and were compared with the route's top over the guest in the perfect crystal. The median of three of our higher-energy boundaries stood for a polycrystal. Each was taken in its easiest direction, though a real polycrystal needs the harder ones too."}, {"for": ["Cu (fcc)", "Mo (bcc)", "Rh (fcc)", "Ir (fcc)"], "about": "r²SCAN forms and saddles in the DFT code, from a learned potential's search, with the other methods as single points on those structures, scaled to their own lattices. They're at 0 K, with one defect in a small periodic cell. Each activation energy counts from the lowest state in its own cell, so a boundary that binds the mover can have a higher one than the crystal and still carry more. H, B, C, N and O were made to travel only as interstitials. This sort missed its lab check, of activation energies in metals. Differences between guests in one metal were off by 0.41 eV, or 148% of their measured size. Differences between metals' self-diffusion were off by 0.50 eV, or 54% of their measured size. Most guests' measurements are of the triple product, which includes segregation, and were compared with the route's top over the guest in the perfect crystal. The median of three of our higher-energy boundaries stood for a polycrystal. Each was taken in its easiest direction, though a real polycrystal needs the harder ones too."}], "members": [{"member": "Ni (fcc)"}, {"member": "Cu (fcc)", "r²SCAN": -1.11, "PBEsol": -1.17, "RPBE": -0.97}, {"member": "Mo (bcc)", "note": "For Au in place of Mo, with one Mo vacancy, at the boundary: in this narrow cell it can travel through its periodic image, by a closed row of displaced atoms or by leaving a part of itself behind, which is no lone defect's route. Such forms, and the hops whose proposed paths do so, were set aside. For Au as an interstitial, or on a site beside an interstitial Mo atom, at the boundary: in this narrow cell it can travel through its periodic image, by a closed row of displaced atoms or by leaving a part of itself behind, which is no lone defect's route. Such forms, and the hops whose proposed paths do so, were set aside. ", "r²SCAN": -2.58, "PBEsol": -2.28, "RPBE": -2.22}, {"member": "Rh (fcc)", "r²SCAN": -1.64, "PBEsol": -1.83, "RPBE": -1.57}, {"member": "Ir (fcc)", "r²SCAN": -1.87, "PBEsol": -1.9, "RPBE": -1.83}]}]}